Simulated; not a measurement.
{"reaction": "WF6 + Si(NH2)4 → W(NHSi(NH2)3)F5 + HF", "site": "Si(NH2)4 stands for an amino group. The surface is silicon nitride.", "what": "Exchange. It breaks W–F and H–N, and makes W–N and H–F.", "about": "In area-selective deposition, unwanted growth often starts at a few sites or flaws of the surface that should stay bare. This is one first reaction at such a site, of a precursor, a fragment of one, an inhibitor, a co-reactant or a by-product. The second reactant is a small molecule that stands for one site of a surface, and its other groups only cap the bonds that would go on into the solid. It's free in the gas, so it lacks the solid's stiffness, crowding and neighbouring sites, and a cap that bends round and binds can set a value or a trend. Each molecule is taken as a monomer, though some dimerise, as many of Al's do. The entropies and rates are those of two free molecules, so they don't give a chance of sticking to a surface. The reaction was listed by rule, so the same pair may react faster in another way, and its molecules may never have been made. A complex may be held by a cap, and needn't be the lowest. Formulas show which atoms were joined at the start, and no multiple bonds.", "method": {"program": "PySCF 2.15.1, in Gaussian basis sets with density fitting. Elements beyond Kr have scalar-relativistic core potentials, and lighter ones no relativity.", "search": "The learned potential OrbMol-v2 searched each molecule's shapes, conformers and spins. It sought the path from random guesses with the bonds half made, and by drawing the free molecules together, and followed each saddle down on both sides. Isomers of one complex are taken to interconvert freely.", "structures": "The lowest few forms of each molecule and the lowest path's saddles were relaxed in ωB97X-D3(BJ), in def2-TZVP with def2-SVP on C and H. So were that path's intermediates, and the reactants' complex and the deepest one where the potential binds them by over 34 kJ/mol, in one whole spin. That functional also gave the harmonic vibrations (by finite differences), the dipoles, the Mayer bond orders and the Hirshfeld charges, whose free atoms are spherical, spin-restricted Hartree–Fock ones.", "energies": "Single points on those structures in def2-TZVPD, with no counterpoise correction. ωB97M-V is the main method, and each molecule has the spin that is lowest in it. Open shells are unrestricted, and so is a singlet saddle, pair's complex or molecule with a partly filled d shell, where ωB97X-D3(BJ) finds that lower. Those states were tested for stability only in that functional, from which the others start. The d⁰ molecules of Cr, Ru and Os were tested too, unless a doubt says otherwise, but are taken as open shells only where all four functionals prefer that by 8 kJ/mol or more, since exact exchange favours it. Other singlet molecules are restricted and untested. r²SCAN has no exact exchange, and usually puts barriers too low. Spin–orbit coupling is left out, but for the levels of free O, OH and halogen atoms, which are from separate first-order PBE0 runs in our DFT code.", "thermal_terms": "Ideal gases at 1 bar, of rigid rotors with unscaled harmonic vibrations, each in one conformer. The entropy of modes under about 100 cm⁻¹ is damped by Grimme's formula. All the methods share these terms.", "rates": "Transition-state theory from the free reactants over each saddle, with Eckart's tunnelling. That is in series with their meeting, as hard spheres 5 Å across, and with the products' parting, by detailed balance with such a meeting (or for a single product, with its falling apart at kT/h). They're forward rates, in the limit of high pressure, with any complex in a steady state. An error of 10 kJ/mol changes one eightfold at 300 °C. The shared entropies' error can be tenfold too, and isn't in the spread."}, "known_errors": ["Against measurements on small molecules, ωB97M-V missed three of our five marks. Its reaction enthalpies are off by 7 kJ/mol on average (8%) in 27 cases with no transition metal, which passed, and by 20 (24%) in 14 with one, which missed. Its 16 rates of abstraction are off threefold on average, which passed. Its 12 other rates are off twentyfold, and their changes between like cases by 106%, which missed. The worst are its only two of transition metals: Ti(NMe2)4 with NH3 is ten million times too slow, for no known reason, and Fe(CO)4 with H2, which changes spin, 20,000 times too fast. Its 20 activation energies are off by 7 kJ/mol (42%), which missed. In that order CCSD(T), which lacks that Ti case, is off by 6%, 16%, elevenfold, eightfold and 21%. Four more cases have no calculated rate. Nearly all the rates are of silanes and germanes, and none is of Mo, W, Ru, Rh or Ir, nor of an exchange between centres, a silylation, an addition to an oxo or a transfer of O.", "In 47 random cases with a rate, most of them small, a separate search from other random starts gave one over ten times higher in 1 (2%), by 300,000 times, and over ten times lower in 2.", "DFT refines only the potential's lowest saddle for a stage, unless that fails. ", "No site's model was checked against a measurement on a surface. So a small difference between two sites may be chance."], "molecules": {"WF6": {"spin": "singlet", "reacting_bonds": ["W–F 1.84 Å, order 1.09"], "charges_e": ["W +0.99"], "dipole_D": 0.0, "symmetry_number": 24}, "Si(NH2)4": {"spin": "singlet", "reacting_bonds": ["H–N 1.01 Å, order 0.95"], "dipole_D": 0.01, "symmetry_number": 4}, "W(NHSi(NH2)3)F5": {"spin": "singlet", "reacting_bonds": ["W–N 1.90 Å, order 1.41"], "charges_e": ["W +0.91"], "dipole_D": 5.61, "symmetry_number": 1}, "HF": {"spin": "singlet", "reacting_bonds": ["H–F 0.93 Å, order 0.97"], "dipole_D": 1.9, "symmetry_number": 1}}, "reaction_enthalpy_at_298_K_kJ_mol": {"ωB97M-V": 33.7, "PW6B95-D3(BJ)": 24.9, "PBE0-D3(BJ)": 27.4, "r²SCAN-D4": 41.7, "range": "16.8 kJ/mol, 53% of their mean size", "signs": "agree"}, "of_which_zero_point_kJ_mol": -9.3, "reaction_entropy_at_298_K_J_mol_K": 9.7, "ωB97M-V_reaction_free_energy_at_1_bar_kJ_mol": {"100 °C": 31.1, "200 °C": 31.4, "300 °C": 31.7, "400 °C": 32.1}, "paths": [{"whole_spin": "singlet", "tries": 200, "path": "The lowest found. A lower one may exist.", "stages": [{"saddle_between": "the reactants' complex and the products' complex, by descents in DFT", "imaginary_mode_cm-1": "526i", "enthalpy_over_the_free_reactants_at_298_K_kJ_mol": {"ωB97M-V": 60.6, "PW6B95-D3(BJ)": 51.8, "PBE0-D3(BJ)": 55.3, "r²SCAN-D4": 52.5, "range": "8.8 kJ/mol, 16% of their mean size", "signs": "agree"}, "of_which_zero_point_kJ_mol": 2.3, "entropy_at_298_K_J_mol_K": -184.7, "parting": ["W–F 2.33 Å, order 0.39", "H–N 1.29 Å, order 0.41"], "forming": ["W–N 2.14 Å, order 0.77", "H–F 1.12 Å, order 0.54"], "other_bonds_between_the_two": ["W–N 2.31 Å, order 0.52"], "charge_on_the_first_reactants_atoms_e": -0.38, "structure_Å": "W 0.00 0.00 0.00; F -0.59 1.76 -0.13; F 1.22 0.65 -1.23; F -1.20 0.23 -1.99; F 0.08 -1.57 -1.03; F 1.62 -0.44 0.83; F -0.34 0.55 1.80; N -0.45 -1.85 1.30; H -0.18 -1.61 2.25; H 0.10 -2.63 0.97; Si -2.19 -1.88 0.91; N -2.10 -0.39 0.02; H -1.94 -0.14 -1.24; H -2.58 0.40 0.43; N -2.70 -3.13 -0.09; H -2.56 -3.08 -1.09; H -2.87 -4.06 0.24; N -3.06 -1.90 2.37; H -4.05 -2.09 2.37; H -2.76 -1.38 3.17"}], "lowest_complexes_found": [{"what": "the reactants' complex", "enthalpy_over_the_free_reactants_at_298_K_kJ_mol": {"ωB97M-V": -49.6, "PW6B95-D3(BJ)": -54.5, "PBE0-D3(BJ)": -47.1, "r²SCAN-D4": -51.0, "range": "7.4 kJ/mol, 15% of their mean size", "signs": "agree"}, "entropy_at_298_K_J_mol_K": -155.7, "parting": ["W–F 1.88 Å, order 0.99", "H–N 1.02 Å, order 0.92"], "forming": ["W–N 2.25 Å, order 0.59", "H–F 2.29 Å, order 0.00"], "charge_on_the_first_reactants_atoms_e": -0.27}]}], "rates": {"°C": [100, 200, 300, 400], "log10_rate_constant_cm3_per_molecule_and_s": {"ωB97M-V": [-24.5, -22.7, -21.4, -20.5], "PW6B95-D3(BJ)": [-23.3, -21.7, -20.6, -19.8], "PBE0-D3(BJ)": [-23.8, -22.1, -20.9, -20.1], "r²SCAN-D4": [-23.4, -21.8, -20.7, -19.9], "range": [1.2, 1.0, 0.8, 0.7]}, "ωB97M-V_log10_chance_per_collision": [-15.0, -13.1, -11.9, -11.1], "ωB97M-V_limited_at_300_°C_by": "a saddle", "ωB97M-V_tunnelling_factor_at_the_highest_saddle": [1.2, 1.1, 1.1, 1.1]}, "doubts": ["Some of these results are doubtful; see the notes after them."], "notes_on_the_results": {"doubts": ["The highest saddle is also held by another of the model's groups (W–N 2.31 Å, order 0.52). Unless that is a neighbouring group of the site itself, a surface may not offer it, so the saddle may lie too low."]}, "run_times": ["search over shapes, conformers and spins, with the learned potential OrbMol-v2, 4 runs (2 to 18 atoms): 12 to 108 s each on 4 vCPUs (AMD EPYC, Intel Xeon).", "ωB97X-D3(BJ) relaxations and vibrations, and single points in four functionals, in PySCF, 2 runs (7 to 13 atoms): 249 to 278 s each on 8 vCPUs (AMD EPYC).", "ωB97X-D3(BJ) relaxations and vibrations, and single points in four functionals, in PySCF (18 atoms): 4,321 s on 16 vCPUs (AMD EPYC).", "ωB97X-D3(BJ) relaxations and vibrations, and single points in four functionals, in PySCF (2 atoms): 10 s on 4 vCPUs (AMD EPYC).", "search for a reaction's path, with the learned potential OrbMol-v2, 2 runs (20 atoms): 798 to 811 s each on 16 vCPUs (AMD EPYC).", "ωB97X-D3(BJ) saddle search and vibrations, and single points in four functionals, in PySCF (20 atoms): 5,723 s on 32 vCPUs (AMD EPYC).", "ωB97X-D3(BJ) relaxation of a complex, its vibrations, and single points in four functionals, in PySCF (20 atoms): 2,719 s on 32 vCPUs (AMD EPYC)."]}